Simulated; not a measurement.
{"series": "Tensile strength of grain boundaries in Cu (fcc): symmetric tilt about [1-10]", "what_changes": "the tilt angle, which is 0° on (001)", "about": "These values are gathered from the members' own records, and the series may have further members that aren't given here. A pair of members is compared in the methods that have both. The methods disagree on it if two put it in opposite orders, each by more than any stated margin, and it's otherwise too close to tell if one is within that margin. Signs are counted likewise. A percentage is null where the mean size is within the margin. Agreement between methods doesn't show that they're right.", "quantities": [{"quantity": "the ideal tensile strength, in GPa", "methods_and_checks": ["Plane-wave PAW DFT in VASP 6.6.1 (our patched build, which its runs name), at 0 K, without vibrations or spin–orbit coupling. A periodic bicrystal is stretched along its boundaries' normal, with its width held at the bulk's and no shear strain, and its atoms are relaxed at each step. The strength is the highest normal stress on that path. r²SCAN, PBEsol and RPBE each have a path of their own, on their own lattice and with their own random shaking. The cell is too small for a crack or a dislocation to start locally, so this is an ideal strength, far above a real one. In our tests, other shaking and a finer k-mesh changed 15 strengths of six boundaries by a median 2%, but one by over 10% (Cu with Bi), and moved Cu's stresses before the peak by up to 9% of its strength, and Al's by about 5%. Merely rerunning an Ir boundary that rearranges changed its strength by up to 12%. Doubling the cell's narrow side lowered the strength of Mo's Σ5 (310) by 11%, and made the Σ3 (111) of Mo and W give way sooner too, but didn't change that of NiAl's Σ5 (310). A second code, our DFT code, with the unstretched cell's height and shear relaxed, gave seven r²SCAN strengths from 5% lower to 0.5% higher. Ideal strengths of grain boundaries have no lab check, as real ones fail from flaws at far lower stresses."], "members": [{"member": "23°, Σ51 (117)[1-10] symmetric tilt boundary", "r²SCAN": 17.5, "PBEsol": 18.7, "RPBE": 13.1}, {"member": "39°, Σ9 (114)[1-10] symmetric tilt boundary", "note": "Of its clean, unstrained form in our DFT code: few or none of the search's random starts led straight to this form, so a lower one may well exist. Of its clean, unstrained form in our DFT code: the grains are distorted even in their middles (an atom's neighbours lie up to 0.14 Å from their places), so the two boundaries interact. In r²SCAN, the boundary left its starting form before its highest stress, as neighbours slid by over 1 Å, so that is a rearranged structure's. In PBEsol and RPBE, the boundary gave way in part before its highest stress, so that is a rearranged structure's, and may depend much on the steps and the shaking.", "r²SCAN": 15.6, "PBEsol": 19.5, "RPBE": 13.8}, {"member": "50°, Σ11 (113)[1-10] symmetric tilt boundary", "r²SCAN": 22.3, "PBEsol": 23.7, "RPBE": 17.0}, {"member": "62°, Σ67 (337)[1-10] symmetric tilt boundary", "note": "Of its clean, unstrained form in our DFT code: few or none of the search's random starts led straight to this form, so a lower one may well exist. Of its clean, unstrained form in our DFT code: the grains are distorted even in their middles (an atom's neighbours lie up to 0.23 Å from their places), so the two boundaries interact.", "r²SCAN": 15.4, "PBEsol": 16.2, "RPBE": 11.3}, {"member": "81°, Σ43 (335)[1-10] symmetric tilt boundary", "note": "Of its clean, unstrained form in our DFT code: the grains are distorted even in their middles (an atom's neighbours lie up to 0.14 Å from their places), so the two boundaries interact.", "r²SCAN": 18.1, "PBEsol": 19.3, "RPBE": 13.6}, {"member": "109°, Σ3 (111)[1-10] symmetric tilt boundary", "r²SCAN": 24.7, "PBEsol": 26.0, "RPBE": 18.8}, {"member": "134°, Σ59 (553)[1-10] symmetric tilt boundary", "note": "At its highest point in r²SCAN the fixed cell also bears a shear stress, of up to 6% of its strength, so grains that were free to slide might give another value. In r²SCAN, the boundary gave way in part before its highest stress, so that is a rearranged structure's, and may depend much on the steps and the shaking.", "r²SCAN": 12.5, "PBEsol": 19.2, "RPBE": 9.5}, {"member": "141°, Σ9 (221)[1-10] symmetric tilt boundary", "note": "In RPBE, the boundary gave way in part before its highest stress, so that is a rearranged structure's, and may depend much on the steps and the shaking.", "r²SCAN": 15.1, "PBEsol": 16.4, "RPBE": 11.4}, {"member": "164°, Σ51 (551)[1-10] symmetric tilt boundary", "note": "In r²SCAN, PBEsol and RPBE, the boundary left its starting form before its highest stress, as neighbours slid by over 1 Å, so that is a rearranged structure's.", "r²SCAN": 19.4, "PBEsol": 20.8, "RPBE": 14.5}, {"member": "168°, Σ99 (771)[1-10] symmetric tilt boundary", "note": "In r²SCAN, PBEsol and RPBE, the boundary gave way in part before its highest stress, so that is a rearranged structure's, and may depend much on the steps and the shaking.", "r²SCAN": 21.3, "PBEsol": 22.9, "RPBE": 16.0}], "agreement": {"margin": 1.3, "all methods": {"on_each_member's_sign": {"agree": 10, "disagree": 0}, "on_each_pair's_order": {"agree": 31, "disagree": 2, "too_close_to_tell": 12}}, "PBEsol against r²SCAN": {"on_each_member's_sign": {"agree": 10, "disagree": 0}, "on_each_pair's_order": {"agree": 31, "disagree": 2, "too_close_to_tell": 12}, "mean_difference": 2.08, "mean_absolute_difference_as_percent_of_the_mean_size": 11.4, "mean_absolute_difference_in_changes_between_members_as_percent_of_their_mean_size": 36.9}, "RPBE against r²SCAN": {"on_each_member's_sign": {"agree": 10, "disagree": 0}, "on_each_pair's_order": {"agree": 36, "disagree": 0, "too_close_to_tell": 9}, "mean_difference": -4.29, "mean_absolute_difference_as_percent_of_the_mean_size": 23.6, "mean_absolute_difference_in_changes_between_members_as_percent_of_their_mean_size": 31.5}}}, {"quantity": "its change from that of the perfect crystal, or of the weaker grain where they differ, in per cent", "methods_and_checks": ["Plane-wave PAW DFT in VASP 6.6.1 (our patched build, which its runs name), at 0 K, without vibrations or spin–orbit coupling. A periodic bicrystal is stretched along its boundaries' normal, with its width held at the bulk's and no shear strain, and its atoms are relaxed at each step. The strength is the highest normal stress on that path. r²SCAN, PBEsol and RPBE each have a path of their own, on their own lattice and with their own random shaking. The cell is too small for a crack or a dislocation to start locally, so this is an ideal strength, far above a real one. In our tests, other shaking and a finer k-mesh changed 15 strengths of six boundaries by a median 2%, but one by over 10% (Cu with Bi), and moved Cu's stresses before the peak by up to 9% of its strength, and Al's by about 5%. Merely rerunning an Ir boundary that rearranges changed its strength by up to 12%. Doubling the cell's narrow side lowered the strength of Mo's Σ5 (310) by 11%, and made the Σ3 (111) of Mo and W give way sooner too, but didn't change that of NiAl's Σ5 (310). A second code, our DFT code, with the unstretched cell's height and shear relaxed, gave seven r²SCAN strengths from 5% lower to 0.5% higher. Ideal strengths of grain boundaries have no lab check, as real ones fail from flaws at far lower stresses."], "members": [{"member": "23°, Σ51 (117)[1-10] symmetric tilt boundary", "r²SCAN": -30.8, "PBEsol": -29.4, "RPBE": -32.1}, {"member": "39°, Σ9 (114)[1-10] symmetric tilt boundary", "note": "Of its clean, unstrained form in our DFT code: few or none of the search's random starts led straight to this form, so a lower one may well exist. Of its clean, unstrained form in our DFT code: the grains are distorted even in their middles (an atom's neighbours lie up to 0.14 Å from their places), so the two boundaries interact. In r²SCAN, the boundary left its starting form before its highest stress, as neighbours slid by over 1 Å, so that is a rearranged structure's. In PBEsol and RPBE, the boundary gave way in part before its highest stress, so that is a rearranged structure's, and may depend much on the steps and the shaking.", "r²SCAN": -34.9, "PBEsol": -21.9, "RPBE": -23.8}, {"member": "50°, Σ11 (113)[1-10] symmetric tilt boundary", "r²SCAN": -3.2, "PBEsol": -1.3, "RPBE": -3.0}, {"member": "62°, Σ67 (337)[1-10] symmetric tilt boundary", "note": "Of its clean, unstrained form in our DFT code: few or none of the search's random starts led straight to this form, so a lower one may well exist. Of its clean, unstrained form in our DFT code: the grains are distorted even in their middles (an atom's neighbours lie up to 0.23 Å from their places), so the two boundaries interact.", "r²SCAN": -32.3, "PBEsol": -31.9, "RPBE": -34.9}, {"member": "81°, Σ43 (335)[1-10] symmetric tilt boundary", "note": "Of its clean, unstrained form in our DFT code: the grains are distorted even in their middles (an atom's neighbours lie up to 0.14 Å from their places), so the two boundaries interact.", "r²SCAN": -23.1, "PBEsol": -21.3, "RPBE": -23.8}, {"member": "109°, Σ3 (111)[1-10] symmetric tilt boundary", "r²SCAN": -0.3, "PBEsol": 0.2, "RPBE": -0.2}, {"member": "134°, Σ59 (553)[1-10] symmetric tilt boundary", "note": "At its highest point in r²SCAN the fixed cell also bears a shear stress, of up to 6% of its strength, so grains that were free to slide might give another value. In r²SCAN, the boundary gave way in part before its highest stress, so that is a rearranged structure's, and may depend much on the steps and the shaking.", "r²SCAN": -47.3, "PBEsol": -22.7, "RPBE": -47.1}, {"member": "141°, Σ9 (221)[1-10] symmetric tilt boundary", "note": "In RPBE, the boundary gave way in part before its highest stress, so that is a rearranged structure's, and may depend much on the steps and the shaking.", "r²SCAN": -34.5, "PBEsol": -32.2, "RPBE": -34.7}, {"member": "164°, Σ51 (551)[1-10] symmetric tilt boundary", "note": "In r²SCAN, PBEsol and RPBE, the boundary left its starting form before its highest stress, as neighbours slid by over 1 Å, so that is a rearranged structure's.", "r²SCAN": -12.0, "PBEsol": -9.4, "RPBE": -12.5}, {"member": "168°, Σ99 (771)[1-10] symmetric tilt boundary", "note": "In r²SCAN, PBEsol and RPBE, the boundary gave way in part before its highest stress, so that is a rearranged structure's, and may depend much on the steps and the shaking.", "r²SCAN": -2.9, "PBEsol": -0.5, "RPBE": -3.5}], "agreement": {"margin": 10.0, "all methods": {"on_each_member's_sign": {"agree": 6, "disagree": 0, "too_close_to_tell": 4}, "on_each_pair's_order": {"agree": 25, "disagree": 0, "too_close_to_tell": 20}}, "PBEsol against r²SCAN": {"on_each_member's_sign": {"agree": 6, "disagree": 0, "too_close_to_tell": 4}, "on_each_pair's_order": {"agree": 25, "disagree": 0, "too_close_to_tell": 20}, "mean_difference": 5.09, "mean_absolute_difference_as_percent_of_the_mean_size": 23.0, "mean_absolute_difference_in_changes_between_members_as_percent_of_their_mean_size": 35.9}, "RPBE against r²SCAN": {"on_each_member's_sign": {"agree": 7, "disagree": 0, "too_close_to_tell": 3}, "on_each_pair's_order": {"agree": 31, "disagree": 0, "too_close_to_tell": 14}, "mean_difference": 0.57, "mean_absolute_difference_as_percent_of_the_mean_size": 7.9, "mean_absolute_difference_in_changes_between_members_as_percent_of_their_mean_size": 16.1}}}]}